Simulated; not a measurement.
{"formula": "Ca2Zn7F18", "space_group": "P-1", "property": "elastic stiffness", "method": {"name": "r²SCAN, from the stresses under strains of about 1% with the atoms relaxed, at 0 K", "program": "dft", "known_error": "In our tests of r²SCAN on semiconductors and insulators without moments, the bulk modulus was typically 6% from the measured one (167 crystals), and the shear modulus 4%, mostly too high (57)."}, "notes": ["The constants are the independent ones, in Voigt's notation, with x along a and y in the plane of a and b.", "The first three moduli are a polycrystal's, as Hill's means of Reuss's and Voigt's bounds, and they give the sound speeds and the Debye temperature. The hydrostatic bulk modulus is a single crystal's, in the limit of zero pressure. The minimum conductivity is Cahill's estimate of what vibrations alone would carry in the same solid fully disordered, at high temperature, and isn't the crystal's.", "An elastically stable crystal can still have unstable vibrations.", "The remaining notes are on the crystal's structure and ground state.", "The gap of a halide in r²SCAN is typically 25 to 35% too narrow, by our tests."], "values": {"bulk_modulus_GPa": 66.1, "shear_modulus_GPa": 25.9, "young_modulus_GPa": 68.7, "poisson_ratio": 0.33, "elastically_stable": true, "elastic_constants_GPa": {"C11": 123, "C12": 58.3, "C13": 39.5, "C22": 111, "C23": 53.1, "C33": 81.3, "C44": 28.6, "C55": 21.4, "C66": 32.4, "C14": -4.4, "C15": 0.3, "C16": -5.6, "C24": -6.8, "C25": 6.3, "C26": -8.1, "C34": 2.1, "C35": -1.8, "C36": -6.2, "C45": 4.8, "C46": -2.9, "C56": -2.6}, "density_g_per_cm3": 4.52, "hydrostatic_bulk_modulus_GPa": 63.7, "bulk_modulus_bounds_GPa": [63.7, 68.5], "shear_modulus_bounds_GPa": [24.3, 27.4], "universal_anisotropy_index": 0.71, "bulk_over_shear_modulus": 2.55, "young_moduli_along_x_y_z_GPa": [89.3, 61.1, 51.8], "linear_compressibilities_along_x_y_z_per_TPa": [4.14, 3.07, 8.49], "longitudinal_sound_speed_km_per_s": 4.72, "transverse_sound_speed_km_per_s": 2.39, "mean_sound_speed_km_per_s": 2.68, "debye_temperature_K": 349, "minimum_lattice_thermal_conductivity_W_per_m_K": 1.0}, "structure": {"cell": {"a": 6.643, "b": 7.16, "c": 7.447, "alpha": 92.78, "beta": 96.27, "gamma": 112.72}, "sites": [["Ca", "2i", 0.3408, 0.7614, 0.1357], ["Zn", "1a", 0, 0, 0], ["Zn", "2i", 0.1992, 0.3765, 0.7249], ["Zn", "2i", 0.205, 0.8619, 0.6663], ["Zn", "2i", 0.3818, 0.2947, 0.3711], ["F", "2i", 0.027, 0.2653, 0.9229], ["F", "2i", 0.0754, 0.1341, 0.2616], ["F", "2i", 0.105, 0.7522, 0.4151], ["F", "2i", 0.2019, 0.6428, 0.8272], ["F", "2i", 0.3042, 0.165, 0.619], ["F", "2i", 0.3114, 0.5161, 0.503], ["F", "2i", 0.3123, 0.0368, 0.951], ["F", "2i", 0.4597, 0.4955, 0.1791], ["F", "2i", 0.4712, 0.0694, 0.3131]], "relaxed_in": "r²SCAN", "starting_structure": "a guess, made by putting other elements into another crystal's structure, and relaxing or resizing it with learned potentials"}, "ground_state": {"method": "r²SCAN", "program": "dft", "energy_above_hull_meV_per_atom": 61, "magnetic_order": "none"}, "run_times": {"this_property": ["r²SCAN relaxation in a fixed cell for the elastic constants, 13 runs (27 atoms, 64 k-points): from 19 s (5 steps) to 64 s (4 steps) on 16 vCPUs, summing to 6.3 min."]}}